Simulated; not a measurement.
{"material": "amorphous Ge₂₄Sb₂₀Se₅₀.₄Te₅.₆", "family": "chalcogenide glasses", "design": {"Ge": 24, "As": 0, "Sb": 20, "Si": 0, "Ga": 0, "chalcogens": {"Se": 90, "Te": 10}}, "nominal_atomic_percent": {"Ge": 24, "Sb": 20, "Se": 50.4, "Te": 5.6}, "method": "One small cell of this glass, which a learned potential quenched from the melt. r²SCAN-D3 in the DFT code relaxed the atoms without spin, in a cell whose volume the potential had set, and HSE06 was run on the result. A gap lies between a cell's highest filled and lowest empty levels at Γ. The gap without tail states leaves about four orbitals per hundred atoms out of each band. The formation energy is from the elements' crystals, with no correction. The quench is many orders of magnitude faster than any real melt's, and the glass has no hydrogen or pores, so a deposited film may be denser or lighter. This composition may crystallise or unmix when it is really melted. In tests r²SCAN-D3 lowered the potential's resting cells by 20 to 75 meV/atom, so the potential's structures are approximate.", "check_against_measurements": "None of these values has been checked against measurements.", "atoms_in_the_cell": {"Ge": 19, "Sb": 16, "Se": 40, "Te": 4}, "shows_crystalline_order": false, "formation_energy_ev_per_atom": -0.145, "r2scan_gap_ev": 0.995, "r2scan_gap_without_tail_states_ev": 1.574, "hse06_gap_ev": 1.314, "hse06_gap_without_tail_states_ev": 1.949, "relaxation": {"converged": true, "steps": 29, "energy_change_ev": -3.786, "largest_force_left_ev_per_angstrom": 0.043}, "structure_from_the_learned_potential": {"cubic_cell_side_angstrom": 13.365, "positions_angstrom": {"Ge": [[0.441, 3.631, 4.433], [4.848, 11.92, 8.233], [1.218, 1.267, 9.116], [7.848, 11.176, 9.62], [1.278, 5.856, 7.086], [0.34, 1.744, 1.941], [12.557, 13.063, 12.484], [4.524, 2.942, 11.748], [11.755, 8.668, 5.503], [9.295, 8.734, 12.038], [3.829, 7.113, 10.121], [10.971, 5.855, 4.367], [3.891, 6.328, 13.286], [9.46, 6.12, 9.222], [1.891, 4.47, 10.537], [3.435, 9.292, 6.77], [3.315, 10.322, 0.735], [2.074, 0.256, 1.065], [7.233, 5.82, 11.825]], "Sb": [[11.503, 10.362, 9.094], [3.451, 7.42, 3.613], [1.793, 12.528, 6.36], [6.959, 7.052, 1.978], [9.857, 11.77, 6.023], [6.641, 3.659, 13.334], [5.885, 11.932, 12.335], [7.643, 2.518, 3.741], [1.809, 13.312, 11.748], [5.854, 3.222, 6.851], [12.813, 10.469, 13.335], [7.262, 2.126, 9.233], [11.515, 6.668, 1.185], [9.404, 12.288, 2.528], [5.22, 12.778, 3.078], [10.746, 2.828, 11.349]], "Se": [[11.246, 0.346, 10.625], [6.132, 7.784, 12.904], [1.451, 6.763, 10.771], [2.192, 3.075, 12.471], [7.856, 4.311, 5.643], [3.038, 1.151, 7.513], [9.076, 9.419, 8.596], [5.545, 8.903, 3.124], [1.766, 10.553, 12.003], [5.975, 1.065, 5.155], [9.644, 6.073, 11.891], [11.896, 4.208, 5.793], [8.442, 1.992, 12.197], [7.017, 5.973, 9.454], [4.934, 5.193, 1.93], [5.501, 10.358, 6.406], [3.601, 7.0, 7.537], [12.715, 8.497, 7.67], [7.246, 0.068, 1.559], [12.815, 7.284, 3.674], [2.42, 4.455, 5.424], [11.916, 10.845, 4.622], [5.0, 0.686, 10.889], [9.952, 4.964, 2.43], [8.099, 10.894, 4.304], [4.168, 4.396, 9.759], [9.679, 7.482, 5.52], [0.5, 4.123, 2.107], [0.415, 1.258, 4.279], [0.369, 3.594, 8.967], [2.081, 9.35, 4.845], [11.664, 1.081, 0.908], [11.803, 8.94, 11.344], [2.346, 7.951, 1.244], [7.761, 13.091, 8.162], [2.402, 10.779, 8.368], [5.63, 10.315, 10.139], [8.483, 11.784, 11.821], [4.042, 1.342, 1.761], [1.689, 11.561, 2.214]], "Te": [[12.792, 13.321, 7.645], [9.959, 0.96, 4.535], [9.761, 8.88, 1.388], [9.877, 3.341, 8.661]]}}, "structure_relaxed_by_dft": {"cubic_cell_side_angstrom": 13.365, "positions_angstrom": {"Ge": [[0.504, 3.666, 4.309], [4.948, 12.047, 8.494], [0.739, 1.401, 8.984], [8.068, 11.385, 9.549], [0.965, 5.886, 6.957], [0.396, 1.67, 1.86], [12.598, 13.113, 12.311], [4.685, 2.087, 12.864], [12.167, 8.759, 5.388], [9.206, 9.003, 11.936], [3.585, 6.871, 10.29], [11.161, 6.111, 4.005], [4.106, 6.142, 0.074], [9.456, 6.269, 9.472], [1.508, 4.399, 10.472], [3.36, 9.356, 6.855], [3.293, 10.384, 0.469], [2.166, 0.231, 0.957], [7.186, 5.527, 12.189]], "Sb": [[12.011, 10.564, 9.178], [3.336, 7.285, 3.622], [1.906, 12.619, 6.311], [6.973, 6.254, 2.821], [9.624, 12.316, 6.215], [7.084, 3.238, 0.29], [6.363, 11.299, 12.683], [7.003, 1.795, 3.716], [1.79, 0.373, 11.653], [5.768, 4.19, 6.498], [12.863, 10.531, 13.22], [6.967, 3.334, 9.044], [11.565, 6.786, 0.808], [9.896, 11.891, 2.682], [5.989, 12.474, 3.258], [10.647, 2.817, 11.296]], "Se": [[11.25, 0.382, 10.412], [6.249, 7.484, 13.185], [1.175, 6.635, 11.023], [0.975, 2.922, 12.223], [7.744, 4.716, 4.935], [2.786, 1.285, 7.58], [9.559, 10.012, 8.28], [5.714, 8.249, 3.916], [1.724, 10.504, 11.859], [5.679, 1.638, 5.885], [9.59, 5.736, 11.947], [11.987, 4.506, 5.55], [8.359, 1.826, 11.879], [6.878, 5.923, 9.747], [4.843, 4.879, 2.19], [5.377, 10.56, 6.5], [3.467, 7.11, 7.663], [12.728, 8.544, 7.851], [7.564, 12.912, 1.24], [12.99, 7.27, 2.97], [2.366, 4.488, 5.468], [11.697, 11.175, 4.75], [5.259, 13.363, 11.614], [10.239, 4.983, 2.129], [8.087, 10.993, 4.404], [3.761, 4.387, 9.754], [9.875, 7.655, 5.182], [0.691, 4.042, 1.969], [0.223, 1.31, 4.215], [0.065, 3.891, 8.627], [2.14, 9.326, 4.824], [11.665, 1.01, 0.802], [11.688, 8.99, 11.393], [2.629, 7.996, 1.121], [7.545, 13.267, 8.266], [2.268, 10.889, 8.345], [6.077, 10.151, 9.998], [8.923, 11.627, 11.816], [4.176, 1.183, 1.788], [1.739, 11.552, 2.074]], "Te": [[12.674, 13.237, 7.303], [9.738, 1.146, 4.212], [9.629, 8.896, 1.251], [9.777, 3.561, 8.572]]}}, "run_times": ["a learned potential's quench at 0.5 K/ps in LAMMPS, 4 melts to a run, 4 runs (399 to 401 atoms): 7,008 to 7,135 s each on 4 vCPUs (AMD EPYC).", "a learned potential's quench of 6 small cells in LAMMPS (79 atoms): 231 s on 4 vCPUs (AMD EPYC).", "r²SCAN-D3 relaxation, 6 runs (79 to 82 atoms): 222 to 714 s each on 16 vCPUs (AMD EPYC, Intel Xeon).", "r²SCAN-D3 single point, 6 runs (79 to 82 atoms): 10 to 16 s each on 16 vCPUs (AMD EPYC).", "HSE06 single point, 6 runs (79 to 82 atoms): 23 to 76 s each on 16 vCPUs (AMD EPYC, Intel Xeon)."]}